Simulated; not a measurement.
{"formula": "Fr2SrTa2O7", "space_group": "I4/mmm", "property": "effective masses", "method": {"name": "r²SCAN without spin–orbit coupling or phonons, as the bare bands' conductivity masses, averaged over each edge's carriers at 300 K", "program": "The DFT code and BoltzTraP2 26.3.1"}, "notes": ["A carrier's mass is the harmonic mean over directions.", "The distance to the next band is the least at one k-point, among the states within 0.1 eV of the edge.", "Spin–orbit coupling on its heavy atoms can change the masses markedly.", "Values are capped at 50 mₑ. A heavier mass is only rough, and the interpolation's noise can make it far too light.", "Coordinates of k are in the reciprocal axes of the conventional cell.", "The remaining notes are on the crystal's structure and ground state.", "Nearly all the compounds of Fr from which the hull is built are copies of like elements' compounds, so a missing competing phase is likelier than usual.", "The gap in r²SCAN is typically 20 to 30% too narrow, by our tests."], "caution": "Some of these results are doubtful; see the notes after them.", "values": {"electron_mass_mₑ": 0.48, "electron_masses_by_direction_mₑ": {"in the ab plane": 0.32, "along c": "over 50"}, "electron_density_of_states_mass_mₑ": 1.0, "effective_density_of_conduction_states_at_300_K_per_cm3": 2.7e+19, "conduction_bottom_at": "Γ", "distance_to_the_next_conduction_band_eV": 0.11, "hole_mass_mₑ": 3.1, "hole_masses_by_direction_mₑ": {"in the ab plane": 2.1, "along c": "over 50"}, "hole_density_of_states_mass_mₑ": 5.5, "effective_density_of_valence_states_at_300_K_per_cm3": 3.2e+20, "valence_top_at": "zone-boundary point k = (0.5, 0.5, 0)", "distance_to_the_next_valence_band_eV": 0.0}, "structure": {"cell": {"a": 4.017, "c": 25.397}, "sites": [["Fr", "4e", 0, 0, 0.1875], ["Sr", "2a", 0, 0, 0], ["Ta", "4e", 0, 0, 0.4181], ["O", "2b", 0, 0, 0.5], ["O", "4e", 0, 0, 0.3451], ["O", "8g", 0, 0.5, 0.0746]], "relaxed_in": "r²SCAN", "starting_structure": "a guess, made by putting other elements into another crystal's structure, with its cell estimated from like compounds, by learned potentials and a fit to DFT's volumes"}, "ground_state": {"method": "r²SCAN", "program": "dft", "energy_above_hull_meV_per_atom": 0, "magnetic_order": "none"}, "notes_on_the_results": {"notes": ["Electrons, whose edge lies at Γ: 0.32 mₑ in the ab plane and over 58000 along c, with a harmonic mean of 0.48. Their density-of-states mass, with all bands and valleys, is 1.05 mₑ. At the edge's own wavevector, the next band lies 0.12 eV higher. Among the states within 0.1 eV of the edge, that vertical distance falls to about 0.11 eV.", "Holes, whose edge lies at the zone-boundary point k = (0.5, 0.5, 0): 2.11 mₑ in the ab plane and 82 along c, with a harmonic mean of 3.12. Their density-of-states mass, with all bands and valleys, is 5.48 mₑ. At the edge's own wavevector, the next band lies 0.02 eV lower. Among the states within 0.1 eV of the edge, that vertical distance falls to zero.", "With spin–orbit coupling the conduction bottom is at the zone-boundary point k = (0, 0, 1), so the electrons' masses may differ from these."], "on_the_method": {"known_error": "We have no test on bands as narrow as its holes', whose masses depend strongly on the functional, and whose real carriers often hop as small polarons, while in our tests the electrons' masses of 12 semiconductors were 8% off HSE06's."}}, "run_times": {"this_property": ["r²SCAN single point with band energies, 2 runs (12 atoms, 49 k-points): 13 s (bands at 1 k-point) and 25 s (bands at 35 k-points) on 4 vCPUs (Intel Xeon).", "r²SCAN single point with band energies, 5 runs (12 atoms, 49 k-points): from 17 s (bands at 136 k-points) to 30 s (bands at 320 k-points) on 16 vCPUs (Intel Xeon), summing to 1.9 min.", "BoltzTraP2, band interpolation and Boltzmann transport (12 atoms, 8 bands, 537 irreducible k-points): 20 s on 4 vCPUs (AMD EPYC).", "Together these used 34 vCPU-minutes."]}}